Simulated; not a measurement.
{"formula": "LaH2I", "space_group": "P-3m1", "property": "effective masses", "method": {"name": "r²SCAN+rVV10 without spin–orbit coupling or phonons, as the bare bands' conductivity masses, averaged over each edge's carriers at 300 K", "program": "The DFT code and BoltzTraP2 26.3.1", "known_error": "In our tests against HSE06 with spin–orbit coupling, r²SCAN's mean masses were 8% off for the electrons of 12 semiconductors and 13% off for the holes of nine, which were mostly too light."}, "notes": ["A carrier's mass is the harmonic mean over directions.", "The distance to the next band is the least at one k-point, among the states within 0.1 eV of the edge.", "Values are capped at 50 mₑ. A heavier mass is only rough, and the interpolation's noise can make it far too light.", "The remaining notes are on the crystal's structure and ground state.", "The gap in r²SCAN+rVV10 is typically 20 to 30% too narrow, by our tests."], "values": {"electron_mass_mₑ": 1.1, "electron_mass_within_layers_mₑ": 1.1, "electron_density_of_states_mass_mₑ": 1.7, "effective_density_of_conduction_states_at_300_K_per_cm3": 5.5e+19, "conduction_bottom_at": "K", "distance_to_the_next_conduction_band_eV": 0.9, "hole_mass_mₑ": 1.3, "hole_masses_by_direction_mₑ": {"in the ab plane": 0.89, "along c": "over 50"}, "hole_density_of_states_mass_mₑ": 2.1, "effective_density_of_valence_states_at_300_K_per_cm3": 7.7e+19, "valence_top_at": "Γ", "distance_to_the_next_valence_band_eV": 0.42}, "structure": {"cell": {"a": 4.103, "c": 11.394}, "sites": [["La", "2d", "1/3", "2/3", 0.1507], ["H", "2c", 0, 0, 0.1339], ["H", "2d", "1/3", "2/3", 0.9375], ["I", "2d", "1/3", "2/3", 0.6529]], "relaxed_in": "r²SCAN+rVV10", "starting_structure": "a guess, made by putting other elements into another crystal's structure, and relaxing or resizing it with learned potentials"}, "ground_state": {"method": "r²SCAN+rVV10", "program": "dft", "energy_above_hull_meV_per_atom": 0, "magnetic_order": "none"}, "notes_on_the_results": {"notes": ["Holes, whose edge lies at Γ: 0.89 mₑ in the ab plane and 63 along c, with a harmonic mean of 1.33. Their density-of-states mass, with all bands and valleys, is 2.11 mₑ. At the edge's own wavevector, the next band lies 0.51 eV lower. Among the states within 0.1 eV of the edge, that vertical distance falls to about 0.42 eV.", "The remaining notes are on the crystal's structure and ground state.", "An estimate puts this formula's other structure higher. It rests on a stored DFT result in the DFT code's r²SCAN+D4, shifted by a fit to the scale of the DFT code's r²SCAN+rVV10. Only the shift depends on a structure that a learned potential relaxed."]}, "run_times": {"this_property": ["r²SCAN+rVV10 single point with band energies (8 atoms, 72 k-points, bands at 50 k-points): 11 s on 4 vCPUs (Intel Xeon).", "r²SCAN+rVV10 single point with band energies, 4 runs (8 atoms, 72 k-points): from 6 s (bands at 137 k-points) to 11 s (bands at 320 k-points) on 16 vCPUs (Intel Xeon), summing to 34 s.", "BoltzTraP2, band interpolation and Boltzmann transport (8 atoms, 4 bands, 321 irreducible k-points): 6 s on 4 vCPUs (AMD EPYC).", "Together these used 10 vCPU-minutes."]}}